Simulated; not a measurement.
{"formula": "HfIrIn", "space_group": "P-62m", "property": "plasma frequency and Fermi velocity", "method": {"name": "r²SCAN", "program": "The DFT code and BoltzTraP2 26.3.1", "known_error": "In our tests on 28 metals, its plasma frequencies missed the measured ones by 13% in the median and were mostly too high, most of all in the magnets Fe and FeSn, at 1.7 and 2.6 times the measured."}, "notes": ["BoltzTraP2 interpolated the bands from 285 irreducible k-points. The sums over the Fermi surface are at 300 K, without spin–orbit coupling. The plasma frequency is Drude's, unscreened. All electrons are taken to have one mean free path λ, which isn't calculated. Correlations that make electrons heavier are left out.", "These are the figures of the magnetic order that is given, and can change much with that order."], "caution": "The crystal's structure or ground state is in some doubt; see the notes after the results.", "structure": {"cell": {"a": 7.668, "c": 3.272}, "sites": [["Hf", "3f", 0.3883, 0, 0], ["Ir", "1a", 0, 0, 0], ["Ir", "2d", "1/3", "2/3", 0.5], ["In", "3g", 0.7201, 0, 0.5]], "relaxed_in": "r²SCAN", "starting_structure": "a guess, made by putting other elements into a known structure and scaling its cell"}, "values": {"plasma_frequency_eV": 1.64, "rms_fermi_velocity_1e5_m_per_s": 2.47, "resistivity_times_mean_free_path_1e-16_ohm_m2": 48.8, "lowest_plasma_frequency_eV": 1.48, "highest_plasma_frequency_eV": 1.72, "resistivity_times_mean_free_path_along_best_axis_1e-16_ohm_m2": 48.5, "resistivity_times_mean_free_path_along_worst_axis_1e-16_ohm_m2": 48.9, "spin_polarisation_of_current_percent": 13}, "ground_state": {"method": "r²SCAN", "program": "dft", "energy_above_hull_meV_per_atom": 38, "magnetic_order": "ferromagnetic", "kind_of_order_is_decided_in_this_method": false}, "notes_on_the_results": {"notes": ["The plasma frequency is 1.72 eV in the ab plane and 1.48 along c, with a root mean square of 1.64.", "The resistivity times λ is 48.9 × 10⁻¹⁶ Ω m² in the ab plane and 48.5 along c, with a harmonic mean of 48.8.", "The mean plasma frequency is 1.23 eV for the majority spin and 1.08 eV for the minority spin, which add in squares. In these sums the two spins have 0.22 and 0.09 states per eV and atom, with root-mean-square velocities of 2.21 and 2.99 × 10⁵ m/s. With one relaxation time, the current's spin polarisation is 13%, in favour of the majority spin.", "The remaining notes are on the crystal's structure and ground state.", "The crystal's relaxation moved far from the starting structure.", "The magnetic order is undecided, since the lowest states are too close to rank with confidence. DFT often gives a metal weak moments that the real one lacks, so this one's may not be real.", "Spin–orbit coupling takes the ground state's density of states at the Fermi level from 0.31 to 0.23 per eV per atom.", "Spin–orbit coupling takes the ground state's largest spin moment from 0.20 to 0.11 μB."]}, "run_times": {"this_property": ["r²SCAN single point with band energies, 5 runs (9 atoms, 720 k-points, spin-polarised): from 21 s (bands at 56 k-points) to 57 s (bands at 320 k-points) on 16 vCPUs (AMD EPYC), summing to 3.2 min.", "BoltzTraP2, band interpolation and Boltzmann transport, 3 runs (9 atoms, 14 bands): from 8 s (56 irreducible k-points) to 10 s (132 irreducible k-points) on 4 vCPUs (AMD EPYC), summing to 26 s.", "Together these used 53 vCPU-minutes."]}}